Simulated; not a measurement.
{"series": "Core-level shifts of the host's atoms around a guest on a site of Zn next to an interstitial H in crystalline InGaZnO₄, with Ga and Zn ordered in rows", "what_changes": "the guest and the charge, and with them at times the shape or the kind of site", "about": "These values are gathered from the members' own records, and the series may have further members that aren't given here. A pair of members is compared in the methods that have both. The methods disagree on it if two put it in opposite orders, each by more than any stated margin, and it's otherwise too close to tell if one is within that margin. Signs are counted likewise. A percentage is null where the mean size is within the margin. Agreement between methods doesn't show that they're right.", "quantities": [{"quantity": "the O 1s shift of any O that is bonded to H, or else of the defect's own O, or else of the one whose bonds it changes most, or if our count of bonds finds none, of the one within 5.5 Å that has the largest initial-state shift, against its own site in the perfect crystal (or, if it's on none, the mean of the sites), in eV", "methods_and_checks": ["Each is a ΔSCF shift in VASP, with a whole core hole, on r²SCAN's structure in a cell of 168 sites, and is positive for a higher binding energy. A small v is a vacancy. This method missed its lab check: r²SCAN's shifts of hosts' atoms were a mean 56% off those measured for the same bonds at surfaces, at interfaces and in films, mostly too large at charged defects and too small at neutral ones, and its shifts of guests were 89% off. That of Si–H in silicon had the wrong sign, and no metal's line was checked."], "members": [{"member": "Li_Zn–H_i(0)", "note": "The O is on or near a site of its own, 1.0 Å from the nearest part of the defect, and has 1 H at 1.00 Å, 1 Ga at 1.91 Å, 1 Zn at 2.03 Å and 1 Li at 2.08 Å.", "r²SCAN": 1.36, "HSE06": 1.38, "PBEsol": 1.2}, {"member": "Mg_Zn–H_i(+1)", "note": "The O is on or near a site of its own, 1.0 Å from the nearest part of the defect, and has 1 H at 0.97 Å, 1 Ga at 1.95 Å, 1 Mg at 2.02 Å and 1 Zn at 2.10 Å.", "r²SCAN": 2.41, "HSE06": 2.45, "PBEsol": 2.17}], "agreement": {"margin": 0.1, "all methods": {"on_each_member's_sign": {"agree": 2, "disagree": 0}, "on_each_pair's_order": {"agree": 1, "disagree": 0}}, "HSE06 against r²SCAN": {"on_each_member's_sign": {"agree": 2, "disagree": 0}, "on_each_pair's_order": {"agree": 1, "disagree": 0}, "mean_difference": 0.03, "mean_absolute_difference_as_percent_of_the_mean_size": 1.6, "mean_absolute_difference_in_changes_between_members_as_percent_of_their_mean_size": 1.9}, "PBEsol against r²SCAN": {"on_each_member's_sign": {"agree": 2, "disagree": 0}, "on_each_pair's_order": {"agree": 1, "disagree": 0}, "mean_difference": -0.2, "mean_absolute_difference_as_percent_of_the_mean_size": 10.6, "mean_absolute_difference_in_changes_between_members_as_percent_of_their_mean_size": 7.6}}}]}